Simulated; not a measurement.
{"material": "Pn-3m SiC₂N₄(110) on I-42d ZnSnP₂(110)", "family": "junctions of semiconductors and insulators", "design": {"substrate": "ZnSnP2", "film": "SiC2N4", "fit": 1}, "method": "One abrupt interface between two stoichiometric slabs in vacuum, at 0 K, with the film strained to the substrate. Indices are on the axes of each space group's standard setting. Each crystal was relaxed beforehand in r²SCAN+rVV10 in VASP. The learned potential PET-MAD ranked its faces and endings, and with D3 chose the arrangement, and but for magnetic metals and some other magnets set the film's thinning and inner displacements and each slab's far face, which DFT holds as they are. r²SCAN+rVV10 in our DFT code (PAW, 480 eV, dipole correction) relaxed up to 6 Å on each side of the interface, and the same atoms of each slab alone, for up to three pairs of endings. The values are those of the pair with the highest work of separation less the cost of its two cuts, which is the potential's less what the bare slabs gain in DFT. Band edges are those of the unstrained bulk crystals in HSE06, plus any spin–orbit shift from r²SCAN in VASP, lined up by the atoms' potentials in each slab's middle, and followed to the interface along any field there.", "check_against_measurements": {"summary": "The valence offsets were compared with published measurements on 103 pairs, whatever face was measured, and the conduction offsets on 40, many of them derived from measured gaps. They were 0.91 and 0.93 eV off (root mean square). Half of the valence offsets were within 0.38 eV, but 19 missed by over 1 eV, and the worst by 3.9 eV. Sorted afterwards, those with a face that is said to be made neutral by a partly filled plane, or with a warning of a field, did no better than predicting no change, and those with a gap of over 6 eV were about 1.2 eV off. The work and the dipole are unchecked. About a fifth of the library was added after this comparison: most of its magnets, ordered alloys and semimetals, every crystal of over 24 atoms, and those with Pr, Nd or a noble gas.", "properties": {"valence offset": {"bar": "missed, with a mean error in a change of 0.92 eV, against a bar of 0.35 and 1.76 for predicting no change", "least_change_taken_as_resolved": "0.95 eV"}, "conduction offset": {"bar": "missed, with a mean error in a change of 0.70 eV, against a bar of 0.35 and 1.42 for predicting no change", "least_change_taken_as_resolved": "0.95 eV"}}}, "known_limit": "Our DFT code often warns that a k-mesh, which is shifted off Γ, lacks the crystal's symmetry. For 107 bulk crystals with that warning, the HSE06 gaps were within 0.1 eV of VASP's. Its effect on the slabs is untested.", "warnings": ["Nothing tests how far the two crystals would react in time, or whether this interface could be grown. Other faces, endings or oxygen contents can give very different values."], "caution": "Some of these results are doubtful; see the notes after them.", "substrate": {"formula": "ZnSnP2", "space_group": "I-42d", "lattice_lengths_A": [5.631, 5.631, 11.285], "face": "(110)", "cells_in_the_ending": 1, "outer_planes_before_relaxing": "ZnSnP₂, ZnSnP₂ at 2.1 Å", "on_the_relaxed_bare_face": "each element's outermost atom lies at a depth of 0.0 Å for P, 0.6 Å for Sn and 0.7 Å for Zn", "hse06_gap_eV": 1.72, "r2scan_rvv10_gap_without_spin_orbit_coupling_eV": 1.29, "spin_orbit_coupling_included": true, "bare_ionisation_energy_eV": 5.62, "bare_electron_affinity_eV": 3.9}, "film": {"formula": "SiC2N4", "space_group": "Pn-3m", "lattice_lengths_A": [6.639, 6.639, 6.639], "face": "(110)", "cells_in_the_ending": 1, "outer_planes_before_relaxing": "N, C at 1.0 Å, N at 2.0 Å (the cut goes through a plane of N₂, and leaves it partly filled, with N)", "on_the_relaxed_bare_face": "each element's outermost atom lies at a depth of 0.0 Å for N, 0.3 Å for C and 1.1 Å for Si", "note": "The lattice lengths are the unstrained crystal's, and the bare levels the strained film's.", "hse06_gap_eV": 5.56, "r2scan_rvv10_gap_without_spin_orbit_coupling_eV": 4.79, "spin_orbit_coupling_included": false, "bare_ionisation_energy_eV": 8.11, "bare_electron_affinity_eV": 2.54}, "fit": "2 cells of SiC₂N₄(110) on 3 of ZnSnP₂(110), with [001] along [1-11], in 134.8 Å² and 256 atoms; the film is strained by +4.1% and +3.9% in the plane and −6.3% along its normal", "values": {"valence_offset_eV": -1.65, "conduction_offset_eV": 2.2, "work_of_separation_J_per_m2": 0.39, "shortest_distance_across_A": 1.71, "interface_dipole_eV": 0.84, "alignment": "straddling (type I), with the lower conduction edge in ZnSnP₂ and the higher valence edge in ZnSnP₂"}, "standard_errors": {}, "definitions": {"valence_offset_eV": "The film's valence edge less the substrate's.", "conduction_offset_eV": "The film's conduction edge less the substrate's.", "work_of_separation_J_per_m2": "The energy to part the interface into two relaxed slabs, with the film still strained.", "shortest_distance_across_A": "The shortest distance between an atom of the substrate and one of the film.", "interface_dipole_eV": "How far joining raises the film's levels against the substrate's, from where a common vacuum level puts them."}, "search": ["the learned potential PET-MAD, with D3's dispersion, relaxed 32 placings, and has a work of separation of 0.51 J/m² for this one", "ZnSnP₂ ends, before relaxing and in one cell of its face, in ZnSnP₂, ZnSnP₂ at 2.1 Å", "SiC₂N₄ ends, before relaxing and in one cell of its face, in N, C at 1.0 Å, N at 2.0 Å (the cut goes through a plane of N₂, and leaves it partly filled, with N)"], "other_endings": [], "bonding": "shortest distance across 1.71 Å (N–P, the film's atom first); contacts within 1.17 times their covalent radii and 0.7 Å of both atoms' shortest: N–P 1.5 per nm² at 1.71 Å, N–Zn 0.7 per nm² at 2.19 Å, N–Sn 0.7 per nm² at 2.38 Å, Si–Sn 0.7 per nm² at 2.69 Å", "structure": {"cell_A": [[6.906, 0.0, 0.0], [-0.039, 19.519, 0.0], [0.0, 0.0, 51.84]], "symbols": "P Zn Sn P P Zn Sn P P Zn Sn P P Zn Sn P P Zn Sn P P Zn Sn P P Zn Sn P P Zn Sn P P Zn Sn P P Zn Sn P P Zn Sn P P Zn Sn P P Zn Sn P P Zn Sn P P Zn Sn P P Zn Sn P P Zn Sn P P Zn Sn P P Zn Sn P P Zn Sn P P Zn Sn P P Zn Sn P P Zn Sn P P Zn Sn P P Zn Sn P P Zn Sn P P Zn Sn P P Zn Sn P P Zn Sn P P Zn Sn P P Zn Sn P P Zn Sn P P Zn Sn P P Zn Sn P P Zn Sn P P Zn Sn P N C N Si Si C C N N N N N N C C N N Si Si C C N N N N N N C C N N Si Si C C N N N N N N C C N N Si Si C C N N N N N C N N C N Si Si C C N N N N N N C C N N Si Si C C N N N N N N C C N N Si Si C C N N N N N N C C N N Si Si C C N N N N N C N", "substrate_atoms": 144, "positions_from_the_learned_potential_A": [[5.89, 0.79, 6.73], [6.08, 3.08, 7.32], [3.68, 19.23, 7.29], [1.23, 3.89, 6.66], [4.52, 3.98, 8.82], [2.24, 3.29, 8.76], [-0.01, 19.51, 8.88], [2.36, 0.92, 8.99], [1.2, 4.12, 10.78], [3.43, 19.51, 10.9], [5.74, 3.24, 10.89], [5.72, 0.73, 10.97], [2.25, 0.74, 12.79], [0.0, 0.0, 12.87], [2.3, 3.25, 12.87], [4.65, 4.14, 12.96], [5.8, 0.88, 14.78], [5.75, 3.25, 14.87], [3.45, 0.0, 14.87], [1.09, 4.0, 14.95], [4.55, 4.0, 16.77], [2.3, 3.25, 16.86], [0.0, 0.0, 16.86], [2.35, 0.88, 16.94], [1.19, 4.14, 18.76], [3.45, 0.0, 18.85], [5.75, 3.25, 18.85], [5.7, 0.74, 18.93], [2.25, 0.74, 20.75], [0.0, 0.0, 20.84], [2.3, 3.25, 20.84], [4.65, 4.14, 20.92], [5.8, 0.88, 22.74], [5.75, 3.25, 22.83], [3.45, 0.0, 22.83], [1.09, 4.0, 22.92], [4.51, 4.0, 24.69], [2.27, 3.25, 24.82], [-0.02, 19.49, 24.79], [2.36, 0.88, 24.9], [1.17, 4.18, 26.75], [3.39, 19.48, 26.8], [5.76, 3.18, 26.68], [5.71, 0.69, 26.89], [2.51, 0.51, 28.88], [0.35, 19.28, 28.38], [2.3, 2.85, 28.54], [4.53, 4.25, 28.69], [3.57, 7.29, 6.73], [3.76, 9.59, 7.32], [1.4, 6.22, 7.29], [5.83, 10.4, 6.66], [2.21, 10.49, 8.82], [6.83, 9.8, 8.76], [4.62, 6.5, 8.88], [0.04, 7.43, 8.99], [5.79, 10.63, 10.78], [1.15, 6.5, 10.9], [3.43, 9.75, 10.89], [3.4, 7.24, 10.97], [6.84, 7.25, 12.79], [4.59, 6.51, 12.87], [6.89, 9.76, 12.87], [2.33, 10.64, 12.96], [3.49, 7.39, 14.78], [3.43, 9.76, 14.87], [1.14, 6.51, 14.87], [5.68, 10.5, 14.95], [2.23, 10.5, 16.77], [6.89, 9.76, 16.86], [4.59, 6.51, 16.86], [0.04, 7.39, 16.94], [5.78, 10.64, 18.76], [1.14, 6.51, 18.85], [3.43, 9.76, 18.85], [3.39, 7.25, 18.93], [6.84, 7.25, 20.75], [4.59, 6.51, 20.84], [6.89, 9.76, 20.84], [2.33, 10.64, 20.92], [3.49, 7.39, 22.74], [3.43, 9.76, 22.83], [1.14, 6.51, 22.83], [5.68, 10.5, 22.92], [2.23, 10.51, 24.71], [-0.01, 9.77, 24.82], [4.59, 6.52, 24.8], [0.04, 7.38, 24.95], [5.79, 10.72, 26.74], [1.04, 6.56, 26.98], [3.45, 9.81, 26.79], [3.34, 7.28, 26.86], [0.09, 7.2, 29.13], [4.96, 6.63, 28.34], [0.23, 9.56, 28.49], [2.47, 10.5, 28.97], [1.26, 13.8, 6.73], [1.45, 16.1, 7.32], [5.99, 12.72, 7.29], [3.51, 16.9, 6.66], [6.8, 17.0, 8.82], [4.52, 16.3, 8.76], [2.31, 13.0, 8.88], [4.63, 13.93, 8.99], [3.47, 17.13, 10.78], [5.74, 13.01, 10.9], [1.11, 16.26, 10.89], [1.09, 13.74, 10.97], [4.53, 13.75, 12.79], [2.28, 13.01, 12.87], [4.57, 16.27, 12.87], [0.02, 17.15, 12.96], [1.17, 13.9, 14.78], [1.12, 16.27, 14.87], [5.73, 13.01, 14.87], [3.37, 17.01, 14.95], [6.82, 17.01, 16.77], [4.57, 16.27, 16.86], [2.28, 13.01, 16.86], [4.63, 13.9, 16.94], [3.47, 17.15, 18.76], [5.73, 13.01, 18.85], [1.12, 16.27, 18.85], [1.07, 13.75, 18.93], [4.53, 13.75, 20.75], [2.28, 13.01, 20.84], [4.57, 16.27, 20.84], [0.02, 17.15, 20.92], [1.17, 13.9, 22.74], [1.12, 16.27, 22.83], [5.73, 13.01, 22.83], [3.37, 17.01, 22.92], [6.85, 16.98, 24.75], [4.59, 16.28, 24.85], [2.24, 13.02, 24.83], [4.6, 13.91, 24.88], [3.51, 17.12, 26.77], [5.67, 13.13, 26.81], [1.13, 16.29, 26.88], [1.05, 13.76, 26.93], [4.44, 13.94, 28.7], [2.32, 12.85, 28.72], [4.61, 16.55, 29.0], [0.17, 17.05, 29.04], [5.2, 9.07, 45.18], [6.21, 8.46, 45.0], [0.37, 7.74, 44.82], [1.39, 7.82, 43.54], [3.75, 2.86, 43.21], [2.4, 10.47, 43.58], [3.11, 5.51, 43.44], [2.45, 11.71, 43.73], [2.29, 9.31, 43.44], [3.79, 4.48, 43.26], [2.57, 6.54, 43.57], [5.05, 2.03, 42.64], [0.66, 7.7, 41.99], [6.06, 2.23, 41.96], [6.43, 7.47, 41.63], [0.14, 2.35, 41.3], [5.3, 7.23, 41.29], [1.12, 2.35, 39.93], [4.31, 7.23, 39.93], [2.72, 4.79, 39.93], [2.7, 9.67, 39.93], [3.42, 5.77, 39.93], [2.01, 3.81, 39.93], [3.43, 8.7, 39.93], [1.98, 10.64, 39.93], [5.28, 7.23, 38.55], [0.14, 2.35, 38.56], [6.16, 7.23, 37.73], [6.18, 2.35, 37.73], [0.13, 7.23, 36.9], [5.31, 2.35, 36.89], [1.11, 7.23, 35.53], [4.32, 2.35, 35.53], [2.71, 9.67, 35.53], [2.71, 4.79, 35.53], [3.41, 10.65, 35.54], [2.0, 8.69, 35.53], [3.44, 3.82, 35.53], [1.99, 5.76, 35.53], [5.27, 2.33, 34.1], [0.17, 7.31, 34.07], [6.35, 2.64, 33.68], [6.24, 7.97, 33.55], [0.53, 2.97, 33.24], [5.39, 8.69, 32.98], [1.69, 2.93, 32.06], [3.94, 8.0, 32.57], [3.23, 5.34, 32.35], [2.36, 10.09, 32.2], [3.91, 6.37, 32.5], [2.7, 4.3, 32.23], [2.63, 8.88, 32.14], [1.99, 11.21, 32.24], [0.94, 3.23, 30.5], [6.66, 3.47, 30.23], [5.5, 13.35, 29.95], [5.18, 18.83, 45.18], [6.19, 18.22, 45.0], [0.36, 17.5, 44.82], [1.37, 17.58, 43.54], [3.73, 12.62, 43.21], [2.42, 0.71, 43.58], [3.09, 15.27, 43.44], [2.47, 1.95, 43.73], [2.27, 19.06, 43.44], [3.77, 14.24, 43.26], [2.55, 16.3, 43.57], [5.04, 11.79, 42.64], [0.64, 17.45, 41.99], [6.04, 11.99, 41.96], [6.41, 17.23, 41.63], [0.12, 12.11, 41.3], [5.28, 16.99, 41.29], [1.1, 12.11, 39.93], [4.29, 16.99, 39.93], [2.7, 14.55, 39.93], [2.68, 19.43, 39.93], [3.4, 15.53, 39.93], [1.99, 13.57, 39.93], [3.41, 18.46, 39.93], [2.0, 0.88, 39.93], [5.26, 16.99, 38.55], [0.12, 12.11, 38.56], [6.14, 16.99, 37.73], [6.16, 12.11, 37.73], [0.11, 16.99, 36.9], [5.29, 12.11, 36.89], [1.09, 16.99, 35.53], [4.3, 12.11, 35.53], [2.69, 19.43, 35.53], [2.69, 14.55, 35.53], [3.43, 0.89, 35.54], [1.98, 18.45, 35.53], [3.42, 13.58, 35.53], [1.97, 15.52, 35.53], [5.25, 12.05, 34.11], [0.16, 16.99, 34.1], [6.2, 12.61, 33.64], [6.41, 17.29, 33.15], [0.25, 13.17, 33.13], [5.79, 17.58, 32.14], [1.52, 12.85, 32.08], [4.22, 17.4, 31.53], [3.12, 14.98, 32.31], [2.99, 0.42, 31.93], [3.4, 16.14, 32.35], [2.88, 13.79, 32.34], [3.32, 18.8, 31.87], [2.63, 1.58, 32.04], [0.97, 13.1, 30.45], [6.67, 13.25, 30.18], [5.5, 3.66, 29.98]], "relaxed_positions_A": [[5.89, 0.79, 6.73], [6.08, 3.08, 7.32], [3.68, 19.23, 7.29], [1.23, 3.89, 6.66], [4.52, 3.98, 8.82], [2.24, 3.29, 8.76], [-0.01, 19.51, 8.88], [2.36, 0.92, 8.99], [1.2, 4.12, 10.78], [3.43, 19.51, 10.9], [5.74, 3.24, 10.89], [5.72, 0.73, 10.97], [2.25, 0.74, 12.79], [0.0, 0.0, 12.87], [2.3, 3.25, 12.87], [4.65, 4.14, 12.96], [5.8, 0.88, 14.78], [5.75, 3.25, 14.87], [3.45, 0.0, 14.87], [1.09, 4.0, 14.95], [4.55, 4.0, 16.77], [2.3, 3.25, 16.86], [0.0, 0.0, 16.86], [2.35, 0.88, 16.94], [1.19, 4.14, 18.76], [3.45, 0.0, 18.85], [5.75, 3.25, 18.85], [5.7, 0.74, 18.93], [2.25, 0.74, 20.75], [0.0, 0.0, 20.84], [2.3, 3.25, 20.84], [4.65, 4.14, 20.92], [5.8, 0.88, 22.74], [5.75, 3.25, 22.83], [3.45, 0.0, 22.83], [1.09, 4.0, 22.92], [4.5, 4.02, 24.67], [2.26, 3.26, 24.82], [-0.02, 19.5, 24.8], [2.37, 0.89, 24.9], [1.16, 4.19, 26.76], [3.41, 19.47, 26.79], [5.75, 3.2, 26.66], [5.73, 0.7, 26.92], [2.55, 0.47, 28.89], [0.38, 19.29, 28.39], [2.33, 2.82, 28.51], [4.51, 4.25, 28.7], [3.57, 7.29, 6.73], [3.76, 9.59, 7.32], [1.4, 6.22, 7.29], [5.83, 10.4, 6.66], [2.21, 10.49, 8.82], [6.83, 9.8, 8.76], [4.62, 6.5, 8.88], [0.04, 7.43, 8.99], [5.79, 10.63, 10.78], [1.15, 6.5, 10.9], [3.43, 9.75, 10.89], [3.4, 7.24, 10.97], [6.84, 7.25, 12.79], [4.59, 6.51, 12.87], [6.89, 9.76, 12.87], [2.33, 10.64, 12.96], [3.49, 7.39, 14.78], [3.43, 9.76, 14.87], [1.14, 6.51, 14.87], [5.68, 10.5, 14.95], [2.23, 10.5, 16.77], [6.89, 9.76, 16.86], [4.59, 6.51, 16.86], [0.04, 7.39, 16.94], [5.78, 10.64, 18.76], [1.14, 6.51, 18.85], [3.43, 9.76, 18.85], [3.39, 7.25, 18.93], [6.84, 7.25, 20.75], [4.59, 6.51, 20.84], [6.89, 9.76, 20.84], [2.33, 10.64, 20.92], [3.49, 7.39, 22.74], [3.43, 9.76, 22.83], [1.14, 6.51, 22.83], [5.68, 10.5, 22.92], [2.25, 10.49, 24.72], [-0.01, 9.77, 24.83], [4.59, 6.54, 24.82], [0.06, 7.38, 24.95], [5.83, 10.68, 26.76], [1.05, 6.61, 27.01], [3.47, 9.8, 26.82], [3.36, 7.26, 26.89], [0.15, 7.15, 29.14], [4.96, 6.66, 28.45], [0.18, 9.59, 28.71], [2.52, 10.49, 28.98], [1.26, 13.8, 6.73], [1.45, 16.1, 7.32], [5.99, 12.72, 7.29], [3.51, 16.9, 6.66], [6.8, 17.0, 8.82], [4.52, 16.3, 8.76], [2.31, 13.0, 8.88], [4.63, 13.93, 8.99], [3.47, 17.13, 10.78], [5.74, 13.01, 10.9], [1.11, 16.26, 10.89], [1.09, 13.74, 10.97], [4.53, 13.75, 12.79], [2.28, 13.01, 12.87], [4.57, 16.27, 12.87], [0.02, 17.15, 12.96], [1.17, 13.9, 14.78], [1.12, 16.27, 14.87], [5.73, 13.01, 14.87], [3.37, 17.01, 14.95], [6.82, 17.01, 16.77], [4.57, 16.27, 16.86], [2.28, 13.01, 16.86], [4.63, 13.9, 16.94], [3.47, 17.15, 18.76], [5.73, 13.01, 18.85], [1.12, 16.27, 18.85], [1.07, 13.75, 18.93], [4.53, 13.75, 20.75], [2.28, 13.01, 20.84], [4.57, 16.27, 20.84], [0.02, 17.15, 20.92], [1.17, 13.9, 22.74], [1.12, 16.27, 22.83], [5.73, 13.01, 22.83], [3.37, 17.01, 22.92], [6.86, 16.99, 24.76], [4.59, 16.28, 24.84], [2.25, 13.0, 24.83], [4.6, 13.91, 24.88], [3.51, 17.12, 26.77], [5.68, 13.07, 26.78], [1.14, 16.27, 26.88], [1.06, 13.75, 26.93], [4.46, 13.93, 28.69], [2.35, 12.81, 28.71], [4.65, 16.51, 28.96], [0.21, 17.06, 29.06], [5.23, 9.25, 45.13], [6.25, 8.63, 44.95], [0.41, 7.92, 44.78], [1.43, 8.0, 43.49], [3.78, 3.03, 43.17], [2.44, 10.64, 43.54], [3.15, 5.69, 43.4], [2.49, 11.89, 43.69], [2.33, 9.48, 43.4], [3.82, 4.66, 43.22], [2.6, 6.72, 43.53], [5.09, 2.2, 42.6], [0.69, 7.87, 41.94], [6.1, 2.41, 41.92], [6.46, 7.64, 41.59], [0.17, 2.52, 41.25], [5.33, 7.4, 41.24], [1.16, 2.52, 39.88], [4.34, 7.41, 39.88], [2.75, 4.96, 39.88], [2.73, 9.84, 39.89], [3.46, 5.94, 39.89], [2.04, 3.99, 39.88], [3.46, 8.88, 39.88], [2.02, 10.82, 39.89], [5.32, 7.4, 38.51], [0.17, 2.53, 38.52], [6.19, 7.41, 37.68], [6.21, 2.53, 37.68], [0.16, 7.4, 36.85], [5.34, 2.53, 36.85], [1.15, 7.4, 35.49], [4.35, 2.53, 35.48], [2.74, 9.84, 35.49], [2.74, 4.96, 35.49], [3.45, 10.82, 35.49], [2.03, 8.87, 35.49], [3.47, 4.0, 35.49], [2.03, 5.94, 35.49], [5.34, 2.51, 34.11], [0.27, 7.36, 34.06], [6.4, 2.84, 33.64], [6.23, 7.7, 33.39], [0.54, 3.21, 33.16], [5.3, 8.01, 32.68], [1.72, 2.84, 32.01], [3.6, 7.59, 32.81], [3.21, 5.07, 31.83], [2.33, 9.99, 32.13], [3.45, 6.23, 31.66], [3.05, 3.86, 31.99], [2.82, 8.91, 31.98], [1.77, 11.07, 32.28], [0.95, 3.09, 30.44], [6.67, 3.32, 30.16], [5.58, 13.35, 29.84], [5.22, 19.01, 45.13], [6.23, 18.39, 44.95], [0.39, 17.68, 44.78], [1.41, 17.76, 43.49], [3.77, 12.79, 43.17], [2.46, 0.88, 43.54], [3.13, 15.45, 43.4], [2.51, 2.13, 43.69], [2.31, 19.24, 43.4], [3.8, 14.42, 43.22], [2.58, 16.48, 43.53], [5.07, 11.96, 42.6], [0.68, 17.63, 41.94], [6.08, 12.17, 41.92], [6.44, 17.4, 41.59], [0.15, 12.28, 41.25], [5.31, 17.16, 41.24], [1.14, 12.28, 39.88], [4.32, 17.17, 39.88], [2.73, 14.72, 39.88], [2.71, 19.6, 39.89], [3.44, 15.7, 39.89], [2.02, 13.75, 39.88], [3.44, 18.64, 39.88], [2.04, 1.06, 39.89], [5.3, 17.16, 38.51], [0.15, 12.29, 38.52], [6.18, 17.16, 37.68], [6.19, 12.29, 37.68], [0.14, 17.16, 36.85], [5.32, 12.28, 36.85], [1.13, 17.16, 35.49], [4.33, 12.29, 35.48], [2.72, 19.6, 35.49], [2.72, 14.72, 35.49], [3.47, 1.06, 35.49], [2.01, 18.63, 35.49], [3.45, 13.76, 35.49], [2.01, 15.7, 35.49], [5.29, 12.29, 34.1], [0.2, 17.17, 34.07], [6.28, 12.77, 33.61], [6.39, 17.39, 33.13], [0.34, 13.28, 33.09], [5.71, 17.62, 32.16], [1.56, 12.7, 32.05], [4.17, 17.28, 31.49], [3.24, 14.77, 32.26], [2.73, 0.17, 31.98], [3.55, 15.93, 32.32], [2.99, 13.58, 32.27], [3.15, 18.58, 31.87], [2.21, 1.24, 32.18], [1.02, 13.07, 30.43], [6.73, 13.24, 30.14], [5.54, 3.45, 29.8]], "largest_force_eV_per_A": 0.059}, "notes_on_the_results": {"warnings": ["The slab of SiC₂N₄ carries a field, by which its levels are put 0.30 eV higher at the interface than in its middle. The values are less sure for that.", "Alone, the slab of SiC₂N₄ has states deep in its gap, as a face that isn't fully reconstructed does. Its bare levels, the dipole and the work may therefore be far from a real surface's, and so may the line-up where the crystals hardly bond.", "The joined cell has next to no gap in r²SCAN, so the offsets depend on how the states there are filled.", "The joined cell has rearranged, moving an atom of N in SiC₂N₄ by 2.1 Å, and another search could end elsewhere.", "Alone, the slab of SiC₂N₄ has rearranged, moving an atom of N by 4.1 Å. Its bare levels are that slab's, and the work is measured against it.", "In the joined cell, through much of the slab of SiC₂N₄, some distances between neighbours have changed by about 1.0 Å beyond any strain, so it may no longer have the structure that is named."]}, "run_times": ["structure search with the learned potential PET-MAD and D3 (256 atoms): 757 s on 16 vCPUs (Intel Xeon).", "r²SCAN+rVV10 potentials and edges of a bulk crystal in our DFT code, 2 runs (8 to 14 atoms): 5 to 7 s each on 16 vCPUs (AMD EPYC).", "HSE06 band edges of a bulk crystal in our DFT code, 2 runs (8 to 14 atoms): 7 to 9 s each on 16 vCPUs (AMD EPYC).", "r²SCAN+rVV10 relaxation of a slab in our DFT code, 4 runs (112 to 256 atoms): 147 to 3,775 s each on 16 vCPUs (AMD EPYC, Intel Xeon).", "r²SCAN+rVV10 single point of a slab in our DFT code (256 atoms): 306 s on 60 vCPUs (AMD EPYC).", "r²SCAN+rVV10 single point of a slab in our DFT code, 2 runs (112 to 144 atoms): 72 to 190 s each on 16 vCPUs (AMD EPYC)."]}